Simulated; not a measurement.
{"formula": "Ag2P2O7", "space_group": "C2/m", "property": "effective masses", "method": {"name": "r²SCAN without spin–orbit coupling or phonons, as the bare bands' conductivity masses, averaged over each edge's carriers at 300 K", "program": "The DFT code and BoltzTraP2 26.3.1"}, "notes": ["A carrier's mass is the harmonic mean over directions.", "The distance to the next band is the least at one k-point, among the states within 0.1 eV of the edge.", "The moments are held in their order, which a real crystal may have lost at 300 K. Another order, even of nearly the same energy, can halve or double a heavy mass.", "The remaining notes are on the crystal's structure and ground state.", "r²SCAN can choose the wrong magnetic order, or give one to a crystal that really has none."], "caution": "Some of these results are doubtful; see the notes after them.", "values": {"electron_mass_mₑ": 7.4, "electron_masses_by_direction_mₑ": {"along b": 4.4, "at 25° from the normal to the ab plane": 6.8, "at 2° from [10−1]": 28}, "electron_density_of_states_mass_mₑ": 14, "effective_density_of_conduction_states_at_300_K_per_cm3": 1.3e+21, "distance_to_the_next_conduction_band_of_its_spin_eV": 0.0, "hole_mass_mₑ": 1.7, "hole_masses_by_direction_mₑ": {"along b": 0.77, "at 18° from [101]": 2.8, "at 8° from [10−1]": 8.2}, "hole_density_of_states_mass_mₑ": 3.2, "effective_density_of_valence_states_at_300_K_per_cm3": 1.4e+20, "distance_to_the_next_valence_band_of_its_spin_eV": 0.01}, "structure": {"cell": {"a": 7.205, "b": 8.866, "c": 4.581, "beta": 107.91}, "sites": [["Ag", "4g", 0, 0.3053, 0], ["P", "4i", 0.1974, 0, 0.4163], ["O", "2c", 0, 0, 0.5], ["O", "4i", 0.3638, 0, 0.7247], ["O", "8j", 0.207, 0.1434, 0.2423]], "relaxed_in": "r²SCAN", "starting_structure": "a guess, made by putting other elements into another crystal's structure, and relaxing or resizing it with learned potentials"}, "ground_state": {"method": "r²SCAN", "program": "dft", "energy_above_hull_meV_per_atom": 9, "magnetic_order": "antiferromagnetic"}, "notes_on_the_results": {"notes": ["The gap of these bands, 0.70 eV, is well under HSE06's, 2.09, so their edges may be other states than the real ones, or have other shapes.", "The magnetic cell is twice as large as the crystal's primitive cell. That folds the bands, so the next band can be the same one, brought from another wavevector.", "A check of the slopes at some points suggests that the interpolation makes the holes about 8% too heavy.", "The remaining notes are on the crystal's structure and ground state.", "The crystal's relaxation began in space group C2/c with 22 atoms in the primitive cell, and ended within 0.03 Å of the higher symmetry of space group C2/m.", "The crystal lies 9 meV per atom above another structure of this formula, one built by analogy with a form of Pd₂P₂O₇, in space group C2/c.", "Without a U, the gap in r²SCAN of a compound with moments on an open d shell can be several times too narrow."], "on_the_method": {"known_error": "We have no test on magnets or on bands as narrow as its electrons', whose masses depend strongly on the functional, and whose real carriers often hop as small polarons."}}, "run_times": {"this_property": ["r²SCAN single point with band energies, 6 runs (22 atoms, 144 k-points, spin-polarised): from 14 s (bands at 2 k-points) to 48 s (bands at 320 k-points) on 16 vCPUs (AMD EPYC), summing to 3.2 min.", "BoltzTraP2, band interpolation and Boltzmann transport (22 atoms, 12 bands, 570 irreducible k-points): 8 s on 4 vCPUs (AMD EPYC).", "Together these used 53 vCPU-minutes."]}}